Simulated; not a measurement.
{"series": "Adsorption of the methylsilanes on bare monoclinic ZrO₂(-111)", "what_changes": "the number of methyl groups", "about": "These values are gathered from the members' own records, and the series may have further members that aren't given here. A pair of members is compared in the methods that have both. The methods disagree on it if two put it in opposite orders, each by more than any stated margin, and it's otherwise too close to tell if one is within that margin. Signs are counted likewise. A percentage is null where the mean size is within the margin. Agreement between methods doesn't show that they're right.", "quantities": [{"quantity": "adsorption energy, in eV", "methods_and_checks": ["Plane-wave PAW DFT, with one adsorbate in a periodic slab's cell. A learned potential proposed the poses, r²SCAN+rVV10 relaxed the best, and the other functionals took its lowest structure, which they relaxed again on metals and left as it was elsewhere, so another form may be lower in them. Each value is for the lowest structure found in which the adsorbate stays whole, counted from the clean slab and the free adsorbate, and is negative for binding. A member that reacted in every start, or in effect in its lowest structure, is missing. Reactions weren't searched for and no barrier was calculated, so a member with no remark on a lower product may be only metastable too. Members can also differ in their cell, as each one's coverage shows, and unlike surfaces in their slab's thickness and in how fully they're ended."], "members": [{"member": "SiH4", "note": "0.8 per nm²; Si bonded to the surface's O at 1.73 Å; the search also met a lower product of a reaction, at -0.81 eV in r²SCAN+rVV10; its class is unchecked against measurements", "r²SCAN+rVV10": -0.7, "rev-vdW-DF2": -0.44, "RPBE-D3": -0.3, "HSE06-D3": -0.88, "ωB97M-V": -0.71}, {"member": "SiHMe3", "note": "0.8 per nm²; H bonded to the surface's Zr at 2.21 Å; the search also met a lower product of a reaction, at -1.43 eV in r²SCAN+rVV10; its class is unchecked against measurements", "r²SCAN+rVV10": -0.87, "rev-vdW-DF2": -0.73, "RPBE-D3": -0.79, "HSE06-D3": -1.03, "ωB97M-V": -0.92}, {"member": "SiMe4", "note": "0.8 per nm²; H partly bonded to the surface's Zr at 2.62 Å; its class is unchecked against measurements", "r²SCAN+rVV10": -0.67, "rev-vdW-DF2": -0.52, "RPBE-D3": -0.58, "HSE06-D3": -0.82, "ωB97M-V": -0.73}], "agreement": {"margin": 0.05, "all methods": {"on_each_member's_sign": {"agree": 3, "disagree": 0}, "on_each_pair's_order": {"agree": 2, "disagree": 1}}, "rev-vdW-DF2 against r²SCAN+rVV10": {"on_each_member's_sign": {"agree": 3, "disagree": 0}, "on_each_pair's_order": {"agree": 2, "disagree": 0, "too_close_to_tell": 1}, "mean_difference": 0.183, "mean_absolute_difference_as_percent_of_the_mean_size": 24.6, "mean_absolute_difference_in_changes_between_members_as_percent_of_their_mean_size": 60.0}, "RPBE-D3 against r²SCAN+rVV10": {"on_each_member's_sign": {"agree": 3, "disagree": 0}, "on_each_pair's_order": {"agree": 2, "disagree": 0, "too_close_to_tell": 1}, "mean_difference": 0.19, "mean_absolute_difference_as_percent_of_the_mean_size": 25.4, "mean_absolute_difference_in_changes_between_members_as_percent_of_their_mean_size": 160.0}, "HSE06-D3 against r²SCAN+rVV10": {"on_each_member's_sign": {"agree": 3, "disagree": 0}, "on_each_pair's_order": {"agree": 2, "disagree": 0, "too_close_to_tell": 1}, "mean_difference": -0.163, "mean_absolute_difference_as_percent_of_the_mean_size": 21.9, "mean_absolute_difference_in_changes_between_members_as_percent_of_their_mean_size": 15.0}, "ωB97M-V against r²SCAN+rVV10": {"on_each_member's_sign": {"agree": 3, "disagree": 0}, "on_each_pair's_order": {"agree": 2, "disagree": 0, "too_close_to_tell": 1}, "mean_difference": -0.04, "mean_absolute_difference_as_percent_of_the_mean_size": 5.4, "mean_absolute_difference_in_changes_between_members_as_percent_of_their_mean_size": 25.0}}}]}